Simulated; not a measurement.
{"film": "amorphous In–Ga oxide (In:Ga = 1:2)", "defect": "one F in place of an O", "series": "F atoms in place of O in amorphous In–Ga oxide (In:Ga = 1:2), from site to site", "method": "Plane-wave PAW DFT in our DFT code, at the one k-point (¼, ¼, ¼) and at the film's own fixed lattice. r²SCAN found the structures, with the middle of a smooth cutoff at 330 eV in the searches and then at 540 eV. HSE06, DD-PBE0 and HISS are single points at those structures, at 510 eV. DD-PBE0 has 1/ε∞ = 0.284 of exact exchange, by the film's calculated ε∞, and HISS is a double range-separated hybrid. An even number of electrons was relaxed without spin, and then tested for a lower magnetic state in r²SCAN, but not in the hybrids. \"HSE06, relaxed\" is no single point, but has each structure converged again in HSE06. At each charge DFT relaxed starting structures about the site. Where a first round of those gave a form of the wanted sort, with an even number of electrons, a learned potential proposed more. The lowest form of that sort was taken, which needn't be the lowest in the cell. Where hops were searched, it then settled, step by step, into any lower minimum that it reaches with its charge kept, either over less than 0.2 eV or, if that minimum is no hop away, by a way no higher than its lowest hop. The film wasn't annealed about it. At +1 it's the ion F⁻ at the chosen O's site, or within 2.5 Å of it. At −1, r²SCAN searched for a form that traps two further electrons on metals, of which one lies within 4.2 Å of that site or of the ion. Where there is none, or the level (+1/−1) lies over the conduction edge, it's a shallow donor as far as this search shows, and any such trap is at most metastable. Its starts had the ion at or beside its site, so that form and level are for an ion that has had no time to diffuse away. Parting into a neutral vacancy and a distant ion is often lower, and is estimated apart, where both were calculated. That adds the vacancy's formation energy to that of the added ion that is its cell's lowest in r²SCAN, with no interaction or barrier. Charge 0 wasn't searched, since all three traps of one electron that we tested gave it to the band in a larger cell. A hop moves the defect by over 1.5 Å, or changes which anions are bonded to each other. It keeps its charge all the way, and in r²SCAN has a barrier back of at least 0.15 eV. Ways on which the charge leaves for a band weren't aimed at, and don't count. A move of under 2.5 Å counts only if the ion both loses a metal and gains one. Changing places with an O was hardly searched. A hop may only cross the void that it's in, and leaving that can take several times as much, so the lowest doesn't show how mobile it is. Its hops were aimed at places between the film's atoms. Most leave its own site vacant, though an O may move in. Those by way of a second vacancy, which may be far lower, weren't searched. A hop's barrier is r²SCAN's highest saddle over the start, with no zero-point energy or correction for images. Where it has several, those within 0.1 eV of that one were tested too, and some lower ones, as where its prefactor is large. Its rate adds the waiting time over any of them that lengthens the wait by a quarter or more in some method. An untested one may still be the slowest. A rate is along that one way, and counts no time in any minimum but the start. A hop's end may fall further. A single hop may be undone, so these aren't the activation energies of diffusion. Climbing-image nudged elastic bands (NEBs) ran towards the likeliest neighbouring minima. A saddle was sought at each hump, and any that converged was relaxed down both sides, until saddles, or NEBs with no hump, joined the two ends, or a few rounds had run. The lowest hops found are given, with each sort of end in turn. Rates are from harmonic transition-state theory with quantum modes and no thermal expansion, times Skodje and Truhlar's tunnelling factor for a parabolic barrier. A prefactor is one saddle's rate divided by exp(−barrier/kT), so it includes the zero-point energy, which the barrier leaves out. Every method's rate has r²SCAN's prefactor, in which any other mode within 15 cm⁻¹ of zero counts as 15. The modes are the whole cell's, at the lower cutoff. Structures and charges are r²SCAN's. A way that was still unjoined after a few rounds of NEBs was dropped, unless those put it under every joined hop, in which case more were run. In, Ga and Zn count as bonded to O, F or N within 2.65, 2.35 and 2.5 Å, and to Cl within 0.35 more. Two anions are bonded within 2.1 Å, or 2.3 with Cl. A metal's count of O leaves out an added O₂. Its bond to O is broken or made if it passes that length by 0.15 Å on both sides.", "film's_making": "The film is modelled by 8 cubic, periodic and stoichiometric cells of 180 atoms, with no surface and no hydrogen of their own. A learned potential cooled each from a melt, at 10 K/ps from 1,900 to 700 K, at no pressure. r²SCAN relaxed the cells to zero pressure, though a cube keeps a shear stress of about 1 GPa, and aged them: it put a vacancy (neutral, and +2) or a proton at each O, or a hydride beside each metal atom, relaxed, undid that and relaxed again, and kept any form that was over 0.04 eV lower with no O–O or metal–metal bond. A wider search can still find lower ones. A sputtered or ALD film isn't made so, and its structure may differ.", "known_errors": "At 14 sites of seven such defects in two compositions, r²SCAN's search was repeated with about twice the starts and paths. Two, of F and Cl in an O's place, found lower starts and hadn't ended. Of the others' 14 lowest barriers, eight stayed within 0.05 eV, and six fell, by 3 to 23%, so a lower hop is often missed. Converged again in cells four times as large, in r²SCAN at the lower cutoff, 13 barriers moved by 0.06 eV (root mean square; 4% of their mean), and one of them by about 20%. Another, which moves 26 atoms, didn't converge there. At the same structures, 94 r²SCAN barriers, none of them O₂'s, differed in VASP by 0.05 eV (root mean square; 4% of their mean), and the oxide ion's by 9%. Against the RPA at the same structures, 131 barriers of F, Cl, N₂ and the oxide ion differed by 8% in r²SCAN, 4% in HSE06, 5% in DD-PBE0 and 14% in HISS (root mean squares, over their mean of 1.3 eV). These defects' prefactors weren't tested, and nor was the harmonic approximation.", "lab_check": "We know of no measured barrier or rate that is surely this defect's, so these values are unchecked.", "cell": {"atoms": "In24 Ga48 O108", "side_Å": 13.1, "film's_density_g/cm³": 5.82}, "site": "cell 4, site 93 (InGa3), an O that was chosen at random, apart from its cell's others, though its defect then led to a lower form of the cell", "charges": [{"charge": "+1", "start": {"it_is": "a fluoride ion", "its_anions": [{"atom": "F", "its_metals_(and_how_many_O_each_has)": "Ga at 1.94 Å (4 O), Ga at 2.03 Å (4 O), In at 2.33 Å (4 O)", "Bader_charge_e": -0.81}]}, "search": "18 relaxations at neighbouring places, 11 NEBs and 13 saddles, some of which may be the same", "hops": [{"hop": "F moves to another place", "its_move_Å": 3.13, "its_metals": {"kept": "In", "lost": "Ga2", "gained": "Ga"}, "from_its_site_at_the_start_and_the_end_Å": [0.9, 2.7], "an_O_ends_within_1_Å_of_where_it_was": false, "saddles_on_the_way": 2, "film's_change": {"furthest_move": "F by 3.13 Å", "move_over_0.5_Å": "1 F, 7 O, 2 Ga and 1 In", "bonds_broken": "3 In–O and 2 Ga–O", "bonds_made": "3 In–O and 2 Ga–O"}, "saddle": {"its_unstable_mode_moves_most": "F", "its_anions": [{"atom": "F", "its_metals_(and_how_many_O_each_has)": "In at 2.12 Å (5 O), Ga at 2.14 Å (4 O)", "Bader_charge_e": -0.78}], "atoms_within_3.5_Å_of_the_moving_F_xyz": "F 0.00 0.00 0.00; In -1.21 -0.16 1.74; Ga 2.04 0.23 0.59; O 1.18 -1.19 1.65; Ga 0.29 -2.34 0.31; O 1.97 1.41 -0.80; O -1.48 -2.07 0.97; O -2.25 1.38 0.85; O 0.88 -2.35 -1.39; O 0.24 3.11 1.06; O -2.04 -1.97 -1.71; O 0.39 0.81 -3.19; O 3.27 -0.84 -0.31", "imaginary_wavenumber_cm⁻¹": 78}, "end": {"it_is": "a fluoride ion", "its_anions": [{"atom": "F", "its_metals_(and_how_many_O_each_has)": "Ga at 1.93 Å (4 O), In at 2.14 Å (4 O)", "Bader_charge_e": -0.78}]}, "end_over_the_start_eV": {"r²SCAN": 0.42, "HSE06": 0.42, "DD-PBE0": 0.44, "HISS": 0.49, "HSE06, relaxed": 0.39}, "barrier_eV": {"r²SCAN": 1.39, "HSE06": 1.39, "DD-PBE0": 1.39, "HISS": 1.36, "HSE06, relaxed": 1.38}, "barrier's_range_across_methods": {"eV": 0.03, "percent_of_their_mean": 2}, "zero-point_change_eV": -0.01, "rates": {"100 °C": {"prefactor_THz": 310.0, "log10_of_the_rate_per_second": {"r²SCAN": -4.3, "HSE06": -4.2, "DD-PBE0": -4.3, "HISS": -3.9, "HSE06, relaxed": -4.2}, "range_in_decades": 0.4}, "250 °C": {"prefactor_THz": 350.0, "log10_of_the_rate_per_second": {"r²SCAN": 1.1, "HSE06": 1.2, "DD-PBE0": 1.2, "HISS": 1.4, "HSE06, relaxed": 1.2}, "range_in_decades": 0.3}, "400 °C": {"prefactor_THz": 370.0, "log10_of_the_rate_per_second": {"r²SCAN": 4.1, "HSE06": 4.2, "DD-PBE0": 4.2, "HISS": 4.4, "HSE06, relaxed": 4.2}, "range_in_decades": 0.2}}}], "barriers_of_the_other_hops_that_were_found,_in_r²SCAN_at_the_lower_cutoff_eV": [1.6, 1.65, 1.67, 1.75, 1.89, 2.54, 2.88]}], "note_on_the_runs": "A run of rough relaxations has up to four, with the time of all and the steps of the longest.", "run_times": ["rough r²SCAN relaxations of a search, in our DFT code, 15 runs (180 atoms): 314 to 2,305 s each on 4 vCPUs (AMD EPYC, AMD EPYC 9755, Intel Xeon).", "rough r²SCAN bands, with their saddles and descents, in our DFT code, 32 runs (180 atoms): 250 to 8,610 s each on 4 vCPUs (AMD EPYC, AMD EPYC 9755, Intel Xeon).", "r²SCAN saddle search and single point, in our DFT code (180 atoms): 286 s on 8 vCPUs (Intel Xeon).", "single points in HSE06, DD-PBE0, HISS, with the search for lower states, in our DFT code, 2 runs (180 atoms): 41 to 47 s each on one H100.", "HSE06 saddle search and single point, in our DFT code (180 atoms): 49 s on one H100.", "r²SCAN relaxation and single point, in our DFT code (180 atoms): 447 s on 8 vCPUs (AMD EPYC).", "HSE06 relaxation and single point, in our DFT code (180 atoms): 39 s on one H100.", "the whole cell's rough r²SCAN force constants, by finite differences, in our DFT code, 2 runs (180 atoms): 239 to 311 s each on one H100."]}